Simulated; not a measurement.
{"formula": "Zr4PTe4", "space_group": "C2/m", "property": "orbital make-up of the electronic states", "method": {"name": "r²SCAN+rVV10, with Löwdin's projections of the states", "program": "our DFT code", "known_error": "In our tests on 61 crystals, our DFT code and VASP agreed within 0.05 eV on a centre and 1 point on a share nine times in ten, but another choice of orbitals often changes a share by 10 to 60% of itself, and typically moves a centre by 0.1 eV, or by 0.3 for an early metal's d and 0.7 for a metal's p."}, "notes": ["Our DFT code projects the states on free atoms' orbitals, made orthogonal by Löwdin's method, and our own script averages over energy, so counts and shares are approximate.", "A shell's centre is the mean energy of the middle 80% of its filled states, over all its element's atoms, and its marks are the means around their 10% and 90% points. Its count includes its share of the bonds, so a formally empty shell has one too.", "Energies are from the Fermi level, and states are counted down to −17 eV. A shell may have gaps between its marks, so its centre is a mean and needn't be a level. Weight in a distant band can pull a mark far out, and the centre too.", "Densities of states are of both spins, and are converged to about 5%, except beside narrow peaks and in dips. Those at the Fermi level are averaged over about 0.1 eV, so beside a steep edge they take in its tail.", "The rest of the states lies in shells that aren't named, such as most elements' outer s, or in no orbital, as between the atoms. Most metals' empty p shells aren't projected on, so their neighbours' counts and shares take in part of that weight.", "These states are calculated without spin–orbit coupling, which would split Te 5p."], "values": {"filled_shells": {"Zr 4d": {"electrons_per_atom": 3.1, "centre_eV": -2.95, "lower_mark_eV": null, "upper_mark_eV": -0.6}, "P 3p": {"electrons_per_atom": 3.6, "centre_eV": -4.48, "lower_mark_eV": -5.6, "upper_mark_eV": -3.4}, "Te 5s": {"electrons_per_atom": 1.7, "centre_eV": -11.9, "lower_mark_eV": -12.6, "upper_mark_eV": -10.0}, "Te 5p": {"electrons_per_atom": 4.4, "centre_eV": -3.53, "lower_mark_eV": -5.3, "upper_mark_eV": -1.9}}, "states_at_the_fermi_level_per_eV_per_atom": 0.3, "mean_states_per_eV_per_atom_in_ranges_from_the_fermi_level": {"−1.5 to 0 eV": 0.36, "−0.3 to 0 eV": 0.31, "0 to 0.3 eV": 0.27, "0 to 1.5 eV": 0.73}, "shares_at_the_fermi_level_percent": {"Zr 4d": 81, "Te 5p": 11, "P 3p": 1, "Te 5s": 1, "the rest": 6}, "states_at_the_fermi_level_per_eV_per_atom_of_its_element": {"Zr 4d": 0.55, "P 3p": 0.024, "Te 5s": 0.004, "Te 5p": 0.077}}, "structure": {"cell": {"a": 13.499, "b": 3.96, "c": 9.919, "beta": 120.45}, "sites": [["Zr", "4i", 0.1749, 0, 0.2631], ["Zr", "4i", 0.4214, 0, 0.0817], ["P", "2a", 0, 0, 0], ["Te", "4i", 0.1911, 0, 0.7989], ["Te", "4i", 0.3966, 0, 0.5902]], "relaxed_in": "r²SCAN+rVV10", "starting_structure": "a guess, made by putting other elements into another crystal's structure, and relaxing or resizing it with learned potentials"}, "ground_state": {"method": "r²SCAN+rVV10", "program": "our DFT code", "energy_above_hull_meV_per_atom": 0, "magnetic_order": "none"}, "notes_on_the_results": {"notes": ["Part of Zr 4d lies far down, among the s bands, which pull its lower mark down to −7.6 eV, so that isn't given as a value.", "Within 1.5 eV of the Fermi level the density of states, per eV and atom and averaged over about 0.1 eV, is highest (1.35) at +1.40 eV. Within 1.5 eV of the Fermi level it is lowest (0.25) at −0.45 eV."]}, "run_times": {"this_property": ["Our DFT code, r²SCAN+rVV10 single point with density of states (9 atoms, 10×10×10 k-mesh, 18×18×18 k-mesh for the density of states): 2.4 min on 16 vCPUs (AMD EPYC)."]}}